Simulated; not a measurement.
{"property": "nucleation of a metal on a surface: a small cluster, flat against heaped", "metal": "Ru", "atoms": 5, "substrate": "bare RuAl(110)", "series": ["Ru clusters on bare RuAl(110), by the number of atoms", "Clusters of 5 atoms on bare RuAl(110), by the metal", "Clusters of 5 Ru atoms, by the substrate"], "slab": "The slab was cut from the bulk crystal, with 4 atomic layers. The lowest 2 are held at the bulk's places. Its cell has 64 atoms. In r²SCAN+rVV10 this slab is slightly lower with weak magnetic moments, which may be an artefact of the functional.", "method": "Plane-wave PAW DFT, with a dipole correction, a 3×3 k-mesh and 0.15 eV of Gaussian smearing, from which the energies are extrapolated to none. PBEsol (cutoff 420 eV) chose the structures. r²SCAN+rVV10 (450 eV) and RPBE (420 eV) relaxed those again wherever they give a value, with no wider search. All are on r²SCAN+rVV10's lattice. In the DFT code each final energy had a search for lower electronic states with collinear spins, which doesn't try every magnetic order. There is no spin–orbit, zero-point or thermal term, and no vibrations were calculated. The free atom is in each method's lowest state, which needn't be the real atom's.", "search": "The learned potentials PET-MAD-S v1.6.0 and PET-OMat-S v1.0.0 (with D3) and a third one relaxed 490 random, grown and altered starts, and any that split or came within 4.3 Å of its periodic image was dropped. PBEsol at 420 eV on a 2×2 k-mesh shifted off Γ began to relax 22 of their low structures, and went on with 6, of which 2 had the full settings. A potential also chose some of the relaxations' steps, but every structure here ends on DFT's own forces (at most 0.06 eV/Å, or 0.08 in the other relaxed methods).", "definitions": "A cluster is heaped if an atom sits on top of others, or stands over 1.2 Å above one and clearly further from the slab, so an upright one counts. Any other is called flat, and can be tilted, puckered or even three-dimensional. Either may be a saddle. One under which a bond of the slab has parted counts apart, as reacted. Reactions, alloying and defects weren't searched for. But for their difference, the energies are of the lower of flat and heaped, and a positive binding is a gain.", "known_errors": "This method missed our own marks against measurements. In r²SCAN+rVV10, dimers' binding on metals had a median error of 47% (0.09 eV; always guessing the measured median gives 34%), too strong in 6 of 14, with the right sign in 10 of 11 changes over 0.1 eV. Lone atoms' binding, nearly all on metals, had a median error of 26% (0.53 eV; always guessing the measured median gives 15%), too strong in 21 of 26, with the right sign in 48 of 62 changes over 0.1 eV. Whether the flat cluster of six is the lower gave the observed wetting in 50 of 59 pairs, and wrongly said 'wets' in 9 and 'does not wet' in 0, while guessing that metals alone are wetted gets 50. No nitride, silica or passivated face was among these. A search of twice the effort from another seed, on 25 random pairs of this sort, ended over 0.1 eV lower for 8 of 129 structures and as much higher for 1 (by at most 1.2 eV, or 11% of that one's binding against free atoms). It found 6 forms that the first hadn't, and missed 3. With a denser mesh (and a metal one layer thicker) or a wider sheet, the binding per atom of 12 clusters of four against free atoms moved by at most 0.09 eV (2%). Heaped less flat moved by at most 0.11 eV (10% of its mean size), but for one case whose new search missed the lowest heap, by 2.0 eV.", "doubts": ["Some of these results are doubtful; see the notes after them."], "energies_eV": {"heaped less flat, for the whole cluster (positive if flat is lower)": {"PBEsol": 0.81, "r²SCAN+rVV10": 0.92, "RPBE": 0.81}, "binding per atom, against lone adatoms": {"PBEsol": 0.46, "r²SCAN+rVV10": 0.46, "RPBE": 0.46}, "binding of the last atom, against a lone adatom": {"PBEsol": 0.52, "r²SCAN+rVV10": 0.44, "RPBE": 0.44}, "energy per atom over the bulk metal": {"PBEsol": 1.18, "r²SCAN+rVV10": 1.12, "RPBE": 0.96}, "binding per atom, against free atoms": {"PBEsol": 6.58, "r²SCAN+rVV10": 5.55, "RPBE": 5.02}, "binding against two clusters, of 3 and 2 atoms": {"PBEsol": 1.22, "r²SCAN+rVV10": 1.31, "RPBE": 1.03}}, "agreement_on_the_sign": {"heaped less flat, for the whole cluster (positive if flat is lower)": "all 3 methods agree", "binding per atom, against lone adatoms": "all 3 methods agree"}, "structures_in_PBEsol": {"surface_cell_ang": [[11.91, 0.0], [-5.95, 8.42]], "flat": {"shape": "planar", "raised_atoms": 0, "distances_between_neighbours_ang": [2.37, 2.38, 2.4, 2.43, 2.5, 3.28], "each_atom's_nearest_in_the_slab_ang": ["Al 2.50, Al 2.52, Ru 2.61, Ru 2.85", "Ru 2.41, Ru 2.55", "Al 2.48, Al 2.59, Ru 2.61", "Ru 2.43, Ru 2.57", "Ru 2.35, Ru 2.41, Al 2.59"], "heights_over_the_clean_slab's_highest_atom_but_H_ang": [1.88, 1.94, 1.93, 1.93, 1.83], "largest_move_of_a_slab_atom_but_H_ang": 0.21, "bader_charge_e": -1.8, "atoms'_Hirshfeld_moments_muB": [0.0, 0.0, 0.0, 0.0, 0.0], "moment_of_the_cell_muB": 0.0, "work_function_eV": 4.44, "binding_within_the_cluster_lifted_off_and_frozen_eV": 16.23, "binding_of_that_frozen_cluster_to_the_slab_eV": 16.69, "distance_to_its_periodic_image_ang": 5.3, "atoms_from_its_middle_ang": ["Ru -0.34 -2.52 -0.02", "Ru 1.34 -0.84 0.03", "Ru -0.18 0.97 0.03", "Ru -1.93 -0.72 0.03", "Ru 1.11 3.11 -0.07"], "nearest_slab_atoms_ang": ["Ru -0.39 3.45 -1.85", "Ru 2.79 -0.74 -1.88", "Ru 2.69 3.49 -1.84", "Ru -3.45 -0.67 -1.87", "Al 1.30 1.32 -1.93", "Al -1.94 -2.75 -1.92", "Al 1.30 -2.85 -1.91", "Ru -0.28 -0.75 -1.93", "Al -1.87 1.34 -1.90", "Ru -0.37 -4.75 -1.79", "Al 1.13 5.57 -1.80"]}, "heaped": {"shape": "three-dimensional", "raised_atoms": 1, "distances_between_neighbours_ang": [2.37, 2.37, 2.54, 2.54, 2.54, 2.54, 2.57, 2.57], "each_atom's_nearest_in_the_slab_ang": ["Ru 2.40, Ru 2.49", "Al 2.45, Al 2.45, Ru 2.58, Ru 2.66", "Al 2.45, Al 2.45, Ru 2.58, Ru 2.66", "Ru 2.40, Ru 2.49", "Ru 3.50"], "heights_over_the_clean_slab's_highest_atom_but_H_ang": [1.84, 1.76, 1.76, 1.84, 3.5], "largest_move_of_a_slab_atom_but_H_ang": 0.26, "bader_charge_e": -1.68, "atoms'_Hirshfeld_moments_muB": [0.0, 0.0, 0.0, 0.0, 0.0], "moment_of_the_cell_muB": 0.0, "work_function_eV": 4.36, "binding_within_the_cluster_lifted_off_and_frozen_eV": 17.97, "binding_of_that_frozen_cluster_to_the_slab_eV": 14.14, "distance_to_its_periodic_image_ang": 7.5, "atoms_from_its_middle_ang": ["Ru -1.69 0.00 -0.30", "Ru 0.00 -1.89 -0.38", "Ru 0.00 1.89 -0.38", "Ru 1.69 0.00 -0.30", "Ru 0.00 0.00 1.36"], "nearest_slab_atoms_ang": ["Ru 3.24 0.00 -2.13", "Ru -3.24 0.00 -2.13", "Al 1.65 2.08 -2.17", "Al -1.65 -2.08 -2.17", "Al -1.65 2.08 -2.17", "Al 1.65 -2.08 -2.17", "Ru 0.00 0.00 -2.13", "Ru 0.00 4.02 -1.98", "Ru 0.00 -4.02 -1.98"]}}, "lone_adatom": {"binding_against_the_free_atom_eV": {"PBEsol": 6.12, "r²SCAN+rVV10": 5.09, "RPBE": 4.56}, "in_PBEsol": {"each_atom's_nearest_in_the_slab_ang": ["Ru 2.31, Ru 2.31, Al 2.59, Al 2.59"], "heights_over_the_clean_slab's_highest_atom_but_H_ang": [1.57], "largest_move_of_a_slab_atom_but_H_ang": 0.15, "bader_charge_e": -0.72, "atoms'_Hirshfeld_moments_muB": [0.0], "moment_of_the_cell_muB": 0.0, "work_function_eV": 4.51}}, "free_atom's_unpaired_electrons": {"PBEsol": 4.0, "r²SCAN+rVV10": 4.0, "RPBE": 4.0}, "bulk_metal_cohesive_energy_eV": {"PBEsol": 7.77, "r²SCAN+rVV10": 6.67, "RPBE": 5.98}, "clean_slab_in_PBEsol": {"work_function_eV": 4.78}, "other_runs": "Those of the lone adatom, the clean slab and the other references are in this pair's record of two atoms, and each smaller cluster's in its own.", "notes_on_the_results": {"doubts": ["The program questioned the state or energy of the lone adatom in r²SCAN+rVV10 (unconfirmed_state) and the clean slab in r²SCAN+rVV10 (lower_energy_magnetic_state).", "The clean slab is magnetic in r²SCAN+rVV10, which may be an artefact, and the energies there include whatever of that magnetism the metal quenches."]}, "run_times": ["relaxations with a learned potential, and not DFT, 5 runs (69 atoms): 1 to 24 s each on one shared H100.", "search for a cluster's structures on the learned potential PET-MAD-S v1.6.0 (69 atoms): 622 s on 8 vCPUs (AMD EPYC).", "search for a cluster's structures on the learned potential PET-OMat-S v1.0.0 (69 atoms): 266 s on 8 vCPUs (Intel Xeon).", "PBEsol points of a first look at a cluster, in the DFT code, 12 runs (69 atoms): 84 to 330 s each on 8 vCPUs (AMD EPYC, Intel Xeon).", "PBEsol points of a first look at a cluster (first steps chosen on PET-MAD-S v1.6.0, corrected to them), in the DFT code, 5 runs (69 atoms): 107 to 222 s each on 8 vCPUs (AMD EPYC, Intel Xeon).", "PBEsol points of a first look at a cluster (first steps chosen on PET-OMat-S v1.0.0, corrected to them), in the DFT code, 5 runs (69 atoms): 83 to 296 s each on 8 vCPUs (AMD EPYC, Intel Xeon).", "PBEsol points that relax a cluster (first steps chosen on PET-MAD-S v1.6.0, corrected to them), in the DFT code, 3 runs (69 atoms): 150 to 219 s each on 8 vCPUs (Intel Xeon).", "PBEsol points that relax a cluster (first steps chosen on PET-OMat-S v1.0.0, corrected to them), in the DFT code (69 atoms): 90 s on 8 vCPUs (Intel Xeon).", "PBEsol points that relax a cluster, with the search for lower states (first steps chosen on PET-MAD-S v1.6.0, corrected to them), in the DFT code (69 atoms): 610 s on 16 vCPUs (Intel Xeon).", "PBEsol points that relax a cluster, with the search for lower states, in the DFT code (69 atoms): 189 s on 16 vCPUs (AMD EPYC).", "r²SCAN+rVV10 points that relax a cluster, with the search for lower states (first steps chosen on PET-MAD-S v1.6.0, corrected to them), in the DFT code (69 atoms): 378 s on 16 vCPUs (AMD EPYC).", "RPBE points that relax a cluster, with the search for lower states (first steps chosen on PET-MAD-S v1.6.0, corrected to them), in the DFT code (69 atoms): 2,240 s on 16 vCPUs (Intel Xeon).", "PBEsol single points of a cluster lifted off its slab, with the search for lower states, in the DFT code, 2 runs (5 atoms): 198 to 336 s each on 8 vCPUs (Intel Xeon).", "r²SCAN+rVV10 points that relax a cluster, with the search for lower states, in the DFT code (69 atoms): 1,001 s on 16 vCPUs (Intel Xeon).", "RPBE points that relax a cluster, with the search for lower states, in the DFT code (69 atoms): 1,874 s on 16 vCPUs (Intel Xeon)."]}